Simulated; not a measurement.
{"series": "Single impacts of Ne on bare Si(100), with buckled dimers (p(2×2)), along the normal, aimed at point 1 of an evenly scattered sequence", "what_changes": "the impact's energy", "about": "These values are gathered from the members' own records, and the series may have further members that aren't given here. A pair of members is compared in the methods that have both. The methods disagree on it if two put it in opposite orders, each by more than any stated margin, and it's otherwise too close to tell if one is within that margin. Signs are counted likewise. A percentage is null where the mean size is within the margin. Agreement between methods doesn't show that they're right.", "quantities": [{"quantity": "the share of its energy that the projectile takes away, in %", "methods_and_checks": ["Each value is from one trajectory of a neutral atom into a slab at rest, by Born–Oppenheimer dynamics in VASP in the functional that is named. It hasn't been checked against measurements. The periodic cells are small, which can change what leaves and the damage. Such cells were tested against much larger ones with Ar, on a learned potential. Where either cell lost an atom off its top, both lost as many in about 70%. The counts of broken bonds differed by 28% of their mean. Bonds are judged by distance."], "members": [{"member": "25 eV", "note": "In r²SCAN: The Ne is reflected, and keeps 2.82 eV (11.3% of its energy). Nothing else leaves within 562 fs. Once relaxed, the slab's remaining atoms are within 0.9 Å of their places, and no bond between them is broken or new.", "r²SCAN": 11.3}, {"member": "50 eV", "note": "In r²SCAN: The Ne is still trapped at the end, and once relaxed lies 3.8 Å beneath the host's top, 2.71 Å from the nearest Si. Nothing leaves within 545 fs. Once relaxed, atoms of the slab that have moved by over 1 Å: 14 Si (the deepest began 5.5 Å beneath the host's top), of which 2 took a like atom's place. The furthest move is 5.91 Å. Bonds between its remaining atoms that are broken: 14 Si–Si. New ones: 22 Si–Si (2.27 to 2.74 Å). Its own record lists a doubt.", "r²SCAN": 0.0}]}, {"quantity": "the projectile's greatest depth beneath the host's highest atom, in Å", "methods_and_checks": ["Each value is from one trajectory of a neutral atom into a slab at rest, by Born–Oppenheimer dynamics in VASP in the functional that is named. It hasn't been checked against measurements."], "members": [{"member": "25 eV", "r²SCAN": 1.58}, {"member": "50 eV", "note": "Its own record lists a doubt.", "r²SCAN": 5.26}]}, {"quantity": "the greatest kinetic energy of any of the slab's atoms, in eV", "methods_and_checks": ["Each value is from one trajectory of a neutral atom into a slab at rest, by Born–Oppenheimer dynamics in VASP in the functional that is named. It hasn't been checked against measurements."], "members": [{"member": "25 eV", "r²SCAN": 4.31}, {"member": "50 eV", "note": "Its own record lists a doubt.", "r²SCAN": 9.34}]}, {"quantity": "the potential energy at the step with the greatest force on the projectile, in eV", "methods_and_checks": ["Single points in VASP on structures from one r²SCAN trajectory for each member, counted from the slab at rest and the projectile far away. All the methods share those structures, and what an impact leaves is partly chance, so their agreement doesn't make a jump between members a trend. No such energy has been checked against a measurement."], "members": [{"member": "25 eV", "r²SCAN": 8.48, "r²SCAN+rVV10": 8.39, "PBEsol": 8.2, "RPBE": 9.03}, {"member": "50 eV", "note": "Its own record lists a doubt.", "r²SCAN": 14.59, "r²SCAN+rVV10": 14.51, "PBEsol": 14.33, "RPBE": 15.32}], "agreement": {"margin": 0.2, "all methods": {"on_each_member's_sign": {"agree": 2, "disagree": 0}, "on_each_pair's_order": {"agree": 1, "disagree": 0}}, "r²SCAN+rVV10 against r²SCAN": {"on_each_member's_sign": {"agree": 2, "disagree": 0}, "on_each_pair's_order": {"agree": 1, "disagree": 0}, "mean_difference": -0.085, "mean_absolute_difference_as_percent_of_the_mean_size": 0.7, "mean_absolute_difference_in_changes_between_members_as_percent_of_their_mean_size": 0.2}, "PBEsol against r²SCAN": {"on_each_member's_sign": {"agree": 2, "disagree": 0}, "on_each_pair's_order": {"agree": 1, "disagree": 0}, "mean_difference": -0.27, "mean_absolute_difference_as_percent_of_the_mean_size": 2.3, "mean_absolute_difference_in_changes_between_members_as_percent_of_their_mean_size": 0.3}, "RPBE against r²SCAN": {"on_each_member's_sign": {"agree": 2, "disagree": 0}, "on_each_pair's_order": {"agree": 1, "disagree": 0}, "mean_difference": 0.64, "mean_absolute_difference_as_percent_of_the_mean_size": 5.5, "mean_absolute_difference_in_changes_between_members_as_percent_of_their_mean_size": 2.9}}}, {"quantity": "the lasting energy of the relaxed slab and of all that left it, in eV", "methods_and_checks": ["Single points in VASP on structures from one r²SCAN trajectory for each member, counted from the slab at rest and the projectile far away. All the methods share those structures, and what an impact leaves is partly chance, so their agreement doesn't make a jump between members a trend. No such energy has been checked against a measurement. The periodic cells are small, which can change what leaves and the damage. Such cells were tested against much larger ones with Ar, on a learned potential. Where either cell lost an atom off its top, both lost as many in about 70%. The counts of broken bonds differed by 28% of their mean. Bonds are judged by distance."], "members": [{"member": "25 eV", "note": "One k-point couples the damage to its periodic images, so each method's value includes +0.23 eV, by which a shifted 2×2 mesh changes r²SCAN's on the same structures.", "r²SCAN": 0.2, "r²SCAN+rVV10": 0.18, "PBEsol": 0.07, "RPBE": 0.35}, {"member": "50 eV", "note": "One k-point couples the damage to its periodic images, so each method's value includes +1.37 eV, by which a shifted 2×2 mesh changes r²SCAN's on the same structures. Its own record lists a doubt.", "r²SCAN": 9.73, "r²SCAN+rVV10": 9.47, "PBEsol": 7.77, "RPBE": 9.46}], "agreement": {"margin": 0.3, "all methods": {"on_each_member's_sign": {"agree": 1, "disagree": 0, "too_close_to_tell": 1}, "on_each_pair's_order": {"agree": 1, "disagree": 0}}, "r²SCAN+rVV10 against r²SCAN": {"on_each_member's_sign": {"agree": 1, "disagree": 0, "too_close_to_tell": 1}, "on_each_pair's_order": {"agree": 1, "disagree": 0}, "mean_difference": -0.14, "mean_absolute_difference_as_percent_of_the_mean_size": 2.8, "mean_absolute_difference_in_changes_between_members_as_percent_of_their_mean_size": 2.5}, "PBEsol against r²SCAN": {"on_each_member's_sign": {"agree": 1, "disagree": 0, "too_close_to_tell": 1}, "on_each_pair's_order": {"agree": 1, "disagree": 0}, "mean_difference": -1.05, "mean_absolute_difference_as_percent_of_the_mean_size": 21.0, "mean_absolute_difference_in_changes_between_members_as_percent_of_their_mean_size": 19.2}, "RPBE against r²SCAN": {"on_each_member's_sign": {"agree": 1, "disagree": 0, "too_close_to_tell": 1}, "on_each_pair's_order": {"agree": 1, "disagree": 0}, "mean_difference": -0.06, "mean_absolute_difference_as_percent_of_the_mean_size": 4.2, "mean_absolute_difference_in_changes_between_members_as_percent_of_their_mean_size": 4.4}}}]}